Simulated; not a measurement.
{"material": "amorphous La₅₁Al₂₆Si₁₄Ta₉ oxide", "family": "silicate, aluminate and oxynitride glasses", "design": {"Al": 26, "Mg": 0, "Sr": 0, "La": 51, "Y": 0, "Sc": 0, "Ta": 9, "Ti": 0, "nitrogen": 0}, "nominal_atomic_percent": {"La": 19.17, "Al": 9.77, "Si": 5.26, "Ta": 3.38, "O": 62.41}, "method": "One small cell of this glass, which a learned potential quenched from the melt. r²SCAN in the DFT code relaxed the atoms without spin, in a cell whose volume the potential had set, and HSE06 was run on the result. A gap lies between a cell's highest filled and lowest empty levels at Γ, so tail and defect states count. The formation energy is from the elements' crystals and O₂ and N₂ molecules, with no correction. The quench is many orders of magnitude faster than any real melt's, and the glass has no hydrogen or pores, so a deposited film may be denser or lighter. This composition may crystallise or unmix when it is really melted.", "check_against_measurements": "None of these values has been checked against measurements.", "atoms_in_the_cell": {"Al": 8, "La": 15, "O": 50, "Si": 4, "Ta": 3}, "shows_crystalline_order": false, "formation_energy_ev_per_atom": -3.41, "r2scan_gap_ev": 4.253, "hse06_gap_ev": 5.357, "relaxation": {"converged": true, "steps": 7, "energy_change_ev": -0.104, "largest_force_left_ev_per_angstrom": 0.03}, "structure_from_the_learned_potential": {"cubic_cell_side_angstrom": 10.517, "positions_angstrom": {"Al": [[9.129, 9.578, 0.074], [0.707, 4.994, 1.33], [0.689, 0.899, 6.263], [1.371, 0.469, 9.221], [2.25, 7.243, 2.658], [10.082, 6.736, 9.229], [6.734, 1.357, 0.349], [9.914, 9.079, 7.768]], "La": [[1.519, 0.167, 2.642], [4.95, 5.762, 4.728], [4.669, 0.561, 8.582], [1.24, 3.465, 4.41], [8.64, 1.785, 7.983], [6.569, 8.064, 9.352], [0.564, 7.162, 5.627], [8.365, 5.991, 3.095], [7.204, 8.719, 5.81], [3.527, 9.299, 5.719], [8.404, 1.934, 3.831], [5.103, 9.088, 2.139], [1.212, 3.866, 8.909], [5.7, 4.386, 9.02], [2.699, 7.904, 9.724]], "O": [[2.614, 9.973, 8.497], [4.565, 4.879, 6.912], [8.365, 10.005, 7.555], [6.951, 6.229, 7.935], [5.229, 8.162, 4.485], [1.817, 3.764, 0.776], [4.526, 4.121, 0.991], [7.455, 8.144, 2.133], [3.588, 3.637, 4.59], [6.57, 2.018, 9.221], [5.484, 9.1, 7.392], [7.652, 3.748, 7.003], [0.055, 1.926, 3.108], [0.582, 6.032, 10.459], [9.581, 4.347, 1.673], [9.625, 5.198, 5.18], [7.854, 10.176, 3.78], [7.525, 10.308, 0.073], [5.021, 1.284, 0.838], [3.862, 6.452, 2.399], [1.957, 1.214, 5.077], [9.78, 1.854, 5.815], [0.431, 9.691, 6.42], [4.492, 1.077, 6.144], [6.003, 2.195, 3.978], [9.738, 5.371, 8.148], [9.668, 9.66, 1.766], [9.63, 2.932, 9.892], [10.319, 10.169, 9.415], [2.01, 8.254, 4.079], [1.795, 4.711, 6.642], [2.991, 5.697, 8.784], [0.925, 1.614, 7.925], [5.327, 6.424, 0.154], [0.629, 7.801, 8.312], [6.165, 5.435, 2.622], [3.062, 6.96, 6.348], [2.026, 1.028, 0.27], [8.948, 7.942, 9.889], [1.15, 5.835, 2.81], [2.977, 2.117, 2.641], [7.573, 4.597, 10.462], [7.217, 6.188, 5.212], [2.334, 8.488, 1.426], [3.572, 2.705, 9.338], [3.971, 10.509, 3.605], [9.061, 7.596, 6.808], [9.355, 8.014, 3.889], [4.735, 9.129, 10.283], [7.864, 2.335, 1.32]], "Si": [[4.99, 5.596, 1.502], [8.605, 9.048, 2.868], [3.11, 5.544, 7.17], [8.65, 3.566, 0.514]], "Ta": [[4.244, 1.831, 4.403], [8.319, 5.483, 6.759], [3.389, 2.502, 0.77]]}}, "structure_relaxed_by_dft": {"cubic_cell_side_angstrom": 10.517, "positions_angstrom": {"Al": [[9.126, 9.591, 0.082], [0.694, 4.981, 1.344], [0.694, 0.883, 6.266], [1.358, 0.482, 9.233], [2.249, 7.229, 2.665], [10.065, 6.733, 9.245], [6.737, 1.382, 0.336], [9.879, 9.062, 7.772]], "La": [[1.513, 0.154, 2.667], [4.957, 5.755, 4.728], [4.671, 0.545, 8.59], [1.238, 3.441, 4.44], [8.683, 1.783, 7.998], [6.582, 8.069, 9.333], [0.567, 7.149, 5.661], [8.362, 6.023, 3.122], [7.219, 8.752, 5.79], [3.558, 9.279, 5.702], [8.425, 1.971, 3.791], [5.094, 9.098, 2.114], [1.222, 3.891, 8.911], [5.704, 4.37, 9.015], [2.724, 7.909, 9.705]], "O": [[2.597, 9.986, 8.502], [4.558, 4.843, 6.899], [8.327, 10.001, 7.592], [6.937, 6.208, 7.942], [5.218, 8.168, 4.462], [1.837, 3.783, 0.78], [4.547, 4.096, 0.981], [7.463, 8.172, 2.14], [3.581, 3.606, 4.608], [6.586, 2.043, 9.206], [5.476, 9.069, 7.383], [7.666, 3.753, 6.984], [0.054, 1.902, 3.107], [0.563, 5.997, 10.458], [9.569, 4.337, 1.712], [9.615, 5.206, 5.178], [7.893, 10.223, 3.754], [7.516, 10.323, 0.082], [5.018, 1.292, 0.806], [3.83, 6.371, 2.434], [1.961, 1.183, 5.083], [9.796, 1.867, 5.809], [0.412, 9.681, 6.435], [4.518, 1.038, 6.12], [5.987, 2.193, 3.956], [9.738, 5.383, 8.13], [9.695, 9.652, 1.766], [9.655, 2.95, 9.913], [10.3, 10.193, 9.415], [1.991, 8.252, 4.072], [1.789, 4.713, 6.636], [2.991, 5.687, 8.771], [0.899, 1.624, 7.933], [5.282, 6.456, 0.191], [0.613, 7.803, 8.331], [6.162, 5.411, 2.62], [3.072, 6.938, 6.337], [2.03, 1.026, 0.287], [8.94, 7.959, 9.887], [1.116, 5.851, 2.812], [2.994, 2.108, 2.636], [7.609, 4.635, 10.435], [7.202, 6.213, 5.226], [2.411, 8.468, 1.428], [3.553, 2.697, 9.336], [3.974, 10.502, 3.582], [9.039, 7.601, 6.812], [9.358, 8.045, 3.9], [4.748, 9.16, 10.24], [7.85, 2.365, 1.309]], "Si": [[4.978, 5.575, 1.514], [8.623, 9.066, 2.865], [3.12, 5.527, 7.159], [8.655, 3.589, 0.512]], "Ta": [[4.258, 1.819, 4.4], [8.308, 5.484, 6.771], [3.376, 2.494, 0.768]]}}, "run_times": ["a learned potential's quench at 7 K/ps in LAMMPS, 4 melts to a run, 4 runs (401 to 402 atoms): 2,894 to 4,217 s each on 4 vCPUs (AMD EPYC).", "a learned potential's quench of 6 small cells in LAMMPS (80 atoms): 215 s on 4 vCPUs (AMD EPYC).", "r²SCAN relaxation, 6 runs (80 to 82 atoms): 31 to 70 s each on 16 vCPUs (AMD EPYC, Intel Xeon).", "r²SCAN single point, 6 runs (80 to 82 atoms): 9 to 15 s each on 16 vCPUs (AMD EPYC, Intel Xeon).", "HSE06 single point, 6 runs (80 to 82 atoms): 17 to 50 s each on 16 vCPUs (AMD EPYC, Intel Xeon)."]}